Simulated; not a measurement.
{"property": "nucleation of a metal on a surface: a small cluster, flat against heaped", "metal": "Co", "atoms": 5, "substrate": "bare MgO(100)", "series": ["Co clusters on bare MgO(100), by the number of atoms", "Clusters of 5 atoms on bare MgO(100), by the metal", "Clusters of 5 Co atoms, by the substrate"], "slab": "The slab was cut from the bulk crystal, with 3 planes, of which the lowest is held. Its back is bare and relaxed. Its cell has 96 atoms.", "method": "Plane-wave PAW DFT, with a dipole correction, a 2×2 k-mesh shifted off Γ and 0.03 eV of Gaussian smearing, from which the energies are extrapolated to none. r²SCAN+rVV10 (cutoff 570 eV) chose the structures. PBEsol (510 eV) and rev-vdW-DF2 (510 eV) relaxed those again wherever they give a value, with no wider search. All are on r²SCAN+rVV10's lattice. In the DFT code each final energy had a search for lower electronic states with collinear spins, which doesn't try every magnetic order. There is no spin–orbit, zero-point or thermal term, and no vibrations were calculated. The free atom is in each method's lowest state, which needn't be the real atom's.", "search": "The learned potentials PET-MAD-S v1.6.0 and PET-OMat-S v1.0.0 (with D3) and a third one relaxed 470 random, grown and altered starts, and any that split or came within 4.3 Å of its periodic image was dropped. r²SCAN+rVV10 at 450 eV on a 1×1 k-mesh shifted off Γ began to relax 18 of their low structures, and went on with 6, of which 3 had the full settings. A potential also chose some of the relaxations' steps, but every structure here ends on DFT's own forces (at most 0.06 eV/Å, or 0.08 in the other relaxed methods).", "definitions": "A cluster is heaped if an atom sits on top of others, or stands over 1.2 Å above one and clearly further from the slab, so an upright one counts. Any other is called flat, and can be tilted, puckered or even three-dimensional. Either may be a saddle. One under which a bond of the slab has parted counts apart, as reacted. Reactions, alloying and defects weren't searched for. But for their difference, the energies are of the lower of flat and heaped, and a positive binding is a gain.", "known_errors": "This method missed our own marks against measurements. In r²SCAN+rVV10, dimers' binding on metals had a median error of 47% (0.09 eV; always guessing the measured median gives 34%), too strong in 6 of 14, with the right sign in 10 of 11 changes over 0.1 eV. Lone atoms' binding, nearly all on metals, had a median error of 26% (0.53 eV; always guessing the measured median gives 15%), too strong in 21 of 26, with the right sign in 48 of 62 changes over 0.1 eV. Whether the flat cluster of six is the lower gave the observed wetting in 50 of 59 pairs, and wrongly said 'wets' in 9 and 'does not wet' in 0, while guessing that metals alone are wetted gets 50. No nitride, silica or passivated face was among these. A search of twice the effort from another seed, on 25 random pairs of this sort, ended over 0.1 eV lower for 8 of 129 structures and as much higher for 1 (by at most 1.2 eV, or 11% of that one's binding against free atoms). It found 6 forms that the first hadn't, and missed 3. With a denser mesh (and a metal one layer thicker) or a wider sheet, the binding per atom of 12 clusters of four against free atoms moved by at most 0.09 eV (2%). Heaped less flat moved by at most 0.11 eV (10% of its mean size), but for one case whose new search missed the lowest heap, by 2.0 eV.", "doubts": ["Some of these results are doubtful; see the notes after them."], "note": "Its flat form's atoms differ in height by 1.0 Å, so that form isn't a level layer.", "energies_eV": {"heaped less flat, for the whole cluster (positive if flat is lower)": {"r²SCAN+rVV10": -1.26, "PBEsol": -1.08}, "binding per atom, against lone adatoms": {"r²SCAN+rVV10": 1.23, "PBEsol": 1.9, "rev-vdW-DF2": 1.64}, "binding of the last atom, against a lone adatom": {"r²SCAN+rVV10": 2.0, "PBEsol": 2.27, "rev-vdW-DF2": 1.88}, "energy per atom over the bulk metal": {"r²SCAN+rVV10": 2.06, "PBEsol": 2.36, "rev-vdW-DF2": 2.22}, "binding per atom, against free atoms": {"r²SCAN+rVV10": 2.83, "PBEsol": 3.46, "rev-vdW-DF2": 2.95}, "binding against two clusters, of 3 and 2 atoms": {"r²SCAN+rVV10": 2.96, "PBEsol": 2.68, "rev-vdW-DF2": 2.31}}, "agreement_on_the_sign": {"heaped less flat, for the whole cluster (positive if flat is lower)": "all 2 methods agree", "binding per atom, against lone adatoms": "all 3 methods agree"}, "changes_of_form": ["In rev-vdW-DF2 the flat cluster became heaped."], "structures_in_r²SCAN+rVV10": {"surface_cell_ang": [[11.87, 0.0], [0.0, 11.87]], "flat": {"shape": "three-dimensional", "raised_atoms": 0, "distances_between_neighbours_ang": [2.2, 2.21, 2.28, 2.3, 2.31, 2.71, 3.08], "each_atom's_nearest_in_the_slab_ang": ["O 3.12, Mg 3.12, Mg 3.35, O 3.55", "O 2.03", "O 1.96", "O 2.34", "O 2.08"], "heights_over_the_clean_slab's_highest_atom_but_H_ang": [2.81, 2.01, 1.85, 2.22, 2.1], "largest_move_of_a_slab_atom_but_H_ang": 0.21, "bader_charge_e": -0.31, "atoms'_Hirshfeld_moments_muB": [2.4, 2.0, 2.0, 2.3, 2.2], "moment_of_the_cell_muB": 11.0, "highest_filled_and_lowest_empty_level_on_the_mesh_from_the_vacuum_eV": [-3.94, -2.96], "binding_within_the_cluster_lifted_off_and_frozen_eV": 9.07, "binding_of_that_frozen_cluster_to_the_slab_eV": 3.82, "distance_to_its_periodic_image_ang": 7.5, "atoms_from_its_middle_ang": ["Co -0.27 0.99 0.61", "Co 1.83 1.52 -0.19", "Co -0.54 -0.99 -0.35", "Co 1.70 -0.77 0.02", "Co -2.72 -0.75 -0.10"], "nearest_slab_atoms_ang": ["O -0.59 -1.01 -2.31", "O 2.39 2.03 -2.07", "O -3.58 -0.95 -1.99", "O 2.40 -0.98 -2.20", "Mg 0.83 0.51 -2.27", "Mg -2.07 0.63 -2.20", "Mg 0.93 -2.52 -2.18", "Mg -2.08 -2.53 -2.19", "Mg 0.85 3.51 -2.20", "Mg 3.89 0.49 -2.17", "O -0.61 2.03 -2.31"]}, "heaped": {"shape": "three-dimensional", "raised_atoms": 1, "distances_between_neighbours_ang": [2.25, 2.25, 2.25, 2.25, 2.51, 2.51, 2.51, 2.51], "each_atom's_nearest_in_the_slab_ang": ["O 2.02", "O 2.01", "Mg 3.40", "O 2.01", "O 2.01"], "heights_over_the_clean_slab's_highest_atom_but_H_ang": [1.97, 1.97, 3.35, 1.97, 1.97], "largest_move_of_a_slab_atom_but_H_ang": 0.09, "bader_charge_e": -0.3, "atoms'_Hirshfeld_moments_muB": [2.1, 2.1, 2.3, 2.1, 2.1], "moment_of_the_cell_muB": 11.0, "highest_filled_and_lowest_empty_level_on_the_mesh_from_the_vacuum_eV": [-3.77, -2.78], "binding_within_the_cluster_lifted_off_and_frozen_eV": 10.06, "binding_of_that_frozen_cluster_to_the_slab_eV": 4.08, "distance_to_its_periodic_image_ang": 9.4, "atoms_from_its_middle_ang": ["Co 1.25 -1.25 -0.27", "Co 1.25 1.25 -0.28", "Co 0.00 0.00 1.10", "Co -1.25 -1.25 -0.28", "Co -1.25 1.25 -0.28"], "nearest_slab_atoms_ang": ["O -1.52 1.52 -2.25", "O 1.53 1.52 -2.25", "O -1.52 -1.52 -2.25", "O 1.52 -1.52 -2.25", "Mg 0.00 0.00 -2.30", "Mg 0.00 3.04 -2.24", "Mg -3.04 0.00 -2.24", "Mg 3.04 0.00 -2.24", "Mg 0.00 -3.04 -2.24", "Mg -3.01 3.01 -2.29", "Mg 3.01 3.01 -2.29", "Mg -3.01 -3.01 -2.29", "Mg 3.01 -3.01 -2.29"]}}, "lone_adatom": {"binding_against_the_free_atom_eV": {"r²SCAN+rVV10": 1.6, "PBEsol": 1.55, "rev-vdW-DF2": 1.32}, "in_r²SCAN+rVV10": {"each_atom's_nearest_in_the_slab_ang": ["O 1.90"], "heights_over_the_clean_slab's_highest_atom_but_H_ang": [1.99], "largest_move_of_a_slab_atom_but_H_ang": 0.09, "bader_charge_e": -0.11, "atoms'_Hirshfeld_moments_muB": [2.8], "moment_of_the_cell_muB": 3.0, "highest_filled_and_lowest_empty_level_on_the_mesh_from_the_vacuum_eV": [-4.06, -2.04]}}, "free_atom's_unpaired_electrons": {"r²SCAN+rVV10": 3.0, "PBEsol": 3.0, "rev-vdW-DF2": 3.0, "HSE06+D3(BJ)": 3.0}, "bulk_metal_cohesive_energy_eV": {"r²SCAN+rVV10": 4.89, "PBEsol": 5.82, "rev-vdW-DF2": 5.17}, "fcc_Co_over_the_hcp_that_is_the_reference_eV": {"r²SCAN+rVV10": -0.04, "PBEsol": 0.02, "rev-vdW-DF2": 0.02}, "clean_slab_in_r²SCAN+rVV10": {"band_edges_from_the_vacuum_on_a_2x2_mesh_through_Gamma_eV": [-5.46, -1.36]}, "other_runs": "Those of the lone adatom, the clean slab and the other references are in this pair's record of two atoms, and each smaller cluster's in its own.", "notes_on_the_results": {"doubts": ["The program questioned the state or energy of the flat cluster of 4 in HSE06+D3(BJ) (dispersion_reference_change) and the heaped cluster of 4 in HSE06+D3(BJ) (lost_charge_order)."]}, "run_times": ["relaxations with a learned potential, and not DFT, 4 runs (101 atoms): 1 to 34 s each on one shared H100.", "search for a cluster's structures on the learned potential PET-MAD-S v1.6.0 (101 atoms): 400 s on 8 vCPUs (Intel Xeon).", "search for a cluster's structures on the learned potential PET-OMat-S v1.0.0 (101 atoms): 393 s on 8 vCPUs (AMD EPYC).", "r²SCAN+rVV10 points of a first look at a cluster, in the DFT code, 5 runs (101 atoms): 172 to 514 s each on 8 vCPUs (AMD EPYC).", "r²SCAN+rVV10 points of a first look at a cluster (first steps chosen on PET-MAD-S v1.6.0, corrected to them), in the DFT code, 4 runs (101 atoms): 209 to 310 s each on 8 vCPUs (AMD EPYC).", "r²SCAN+rVV10 points of a first look at a cluster (first steps chosen on PET-OMat-S v1.0.0, corrected to them), in the DFT code, 9 runs (101 atoms): 232 to 522 s each on 8 vCPUs (AMD EPYC).", "r²SCAN+rVV10 points that relax a cluster (first steps chosen on PET-OMat-S v1.0.0, corrected to them), in the DFT code, 4 runs (101 atoms): 464 to 831 s each on 8 vCPUs (AMD EPYC).", "r²SCAN+rVV10 points that relax a cluster (first steps chosen on PET-MAD-S v1.6.0, corrected to them), in the DFT code (101 atoms): 1,609 s on 8 vCPUs (AMD EPYC).", "r²SCAN+rVV10 points that relax a cluster, in the DFT code (101 atoms): 234 s on 8 vCPUs (AMD EPYC).", "r²SCAN+rVV10 points that relax a cluster, with the search for lower states (first steps chosen on PET-MAD-S v1.6.0, corrected to them), in the DFT code (101 atoms): 6,240 s on 16 vCPUs (AMD EPYC).", "r²SCAN+rVV10 points that relax a cluster, with the search for lower states, in the DFT code (101 atoms): 1,613 s on 16 vCPUs (AMD EPYC).", "r²SCAN+rVV10 points that relax a cluster, with the search for lower states (first steps chosen on PET-OMat-S v1.0.0, corrected to them), in the DFT code (101 atoms): 1,609 s on 16 vCPUs (AMD EPYC).", "PBEsol points that relax a cluster, with the search for lower states (first steps chosen on PET-OMat-S v1.0.0, corrected to them), in the DFT code (101 atoms): 1,152 s on 16 vCPUs (AMD EPYC).", "rev-vdW-DF2 points that relax a cluster, with the search for lower states (first steps chosen on PET-OMat-S v1.0.0, corrected to them), in the DFT code (101 atoms): 1,084 s on 16 vCPUs (Intel Xeon).", "r²SCAN+rVV10 single points of a cluster lifted off its slab, with the search for lower states, in the DFT code, 2 runs (5 atoms): 718 to 1,047 s each on 8 vCPUs (AMD EPYC).", "PBEsol points that relax a cluster, with the search for lower states, in the DFT code (101 atoms): 848 s on 16 vCPUs (AMD EPYC).", "rev-vdW-DF2 points that relax a cluster, with the search for lower states, in the DFT code (101 atoms): 1,167 s on 16 vCPUs (AMD EPYC)."]}